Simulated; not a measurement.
{"property": "segregation of a dopant, solute or vacancy to a planar fault", "host": "GaN", "host_structure": "wurtzite", "fault": "prismatic stacking fault on (1 1 -2 0), with a shift of 1/2[1 -1 0 1]", "guest": "Zr on a site of Ga, at a charge of +1", "series": ["Guests on sites of Ga at the prismatic stacking fault on (1 1 -2 0), with a shift of 1/2[1 -1 0 1] in wurtzite GaN"], "definition": "A segregation energy is that of the cell with the guest at a site, less that with it at the reference, 12.0 Å from the fault's middle. A negative one means that the fault binds the guest. The cell has a uniform background of opposite charge, and no free carriers. The record is for this charge alone, which needn't be the stable one.", "method": "r²SCAN, with plane waves and PAW, in a fixed periodic cell of 240 sites, in which the faults lie 24 Å apart and the guest 10.4 Å from its images. The learned potential PET-MAD, which knows no charge, relaxed 24 starts, with the guest or its neighbours pushed off each site. r²SCAN relaxed every atom, from each ideal site, shaken and without symmetry. The plane waves faded out smoothly about a cutoff of 510 eV, with Gaussian smearing of 0.01 eV, and energies are taken to zero width. The k-mesh was 2×2×1, shifted off Γ. The DFT code's search for lower electronic states ran on each final structure, and included magnetic ones. HSE06 and PBEsol repeated the main sites as single points on r²SCAN's structures, at 480 and 480 eV. The structures were scaled by 1.000 for PBEsol, which brings the pure host to that functional's own volume. There is no spin–orbit coupling, and no vibration or temperature. Neighbours are listed out to 2.37 Å, or to 1.22 times the nearest one's distance if that is more.", "known_errors": "No segregation energy has been checked against a measurement. Wider or longer cells moved ten guests' energies by 0.003 eV (3%) on average, and at most by 0.019. A search with about three times the starts, and harder shakes, changed one of 32 cases drawn at random by over 0.01 eV: an interstitial H, by 0.08. None of those guests had a lone pair.", "segregation_energy_on_the_site_nearest_the_fault's_middle_eV": {"r2SCAN": -0.118, "HSE06": -0.105, "PBEsol": -0.118}, "agreement": "The methods agree on the sign. They span 0.013, or 11% of their mean size.", "sites": [{"height_ang": 0.92, "segregation_energy_eV": {"r2SCAN": -0.118, "HSE06": -0.105, "PBEsol": -0.118}, "r2SCAN": {"without_the_guest": {"neighbours_ang": "1 N at 1.914, 1 N at 1.942, 1 N at 1.960, 1 N at 2.017", "bader_charge_e": 1.65}, "neighbours_ang": "1 N at 2.045, 1 N at 2.057, 1 N at 2.062, 1 N at 2.105", "move_off_the_site_ang": 0.09, "bader_charge_e": 2.31, "gap_on_a_mesh_that_misses_the_band_edges_eV": 2.99}}, {"height_ang": 2.47, "segregation_energy_eV": {"r2SCAN": 0.021, "HSE06": 0.018, "PBEsol": 0.013}, "r2SCAN": {"without_the_guest": {"neighbours_ang": "1 N at 1.902, 1 N at 1.936, 1 N at 1.945, 1 N at 1.954", "bader_charge_e": 1.68}, "neighbours_ang": "1 N at 2.002, 1 N at 2.052, 2 N at 2.063", "move_off_the_site_ang": 0.03, "bader_charge_e": 2.32, "gap_on_a_mesh_that_misses_the_band_edges_eV": 3.11}}, {"height_ang": 4.07, "segregation_energy_eV": {"r2SCAN": 0.006}, "r2SCAN": {"without_the_guest": {"neighbours_ang": "2 N at 1.945, 2 N at 1.950", "bader_charge_e": 1.67}, "neighbours_ang": "2 N at 2.051, 1 N at 2.058, 1 N at 2.064", "move_off_the_site_ang": 0.04, "bader_charge_e": 2.32, "gap_on_a_mesh_that_misses_the_band_edges_eV": 3.11}}, {"height_ang": 5.66, "segregation_energy_eV": {"r2SCAN": 0.0}, "r2SCAN": {"without_the_guest": {"neighbours_ang": "3 N at 1.945, 1 N at 1.954", "bader_charge_e": 1.67}, "neighbours_ang": "3 N at 2.052, 1 N at 2.066", "move_off_the_site_ang": 0.04, "bader_charge_e": 2.32, "gap_on_a_mesh_that_misses_the_band_edges_eV": 3.09}}, {"height_ang": -10.44, "segregation_energy_eV": {"r2SCAN": -0.001}, "r2SCAN": {"without_the_guest": {"neighbours_ang": "3 N at 1.946, 1 N at 1.953", "bader_charge_e": 1.67}, "neighbours_ang": "3 N at 2.052, 1 N at 2.066", "move_off_the_site_ang": 0.04, "bader_charge_e": 2.32, "gap_on_a_mesh_that_misses_the_band_edges_eV": 3.06}}, {"height_ang": 12.03, "role": "the reference", "stands_at_eV": 0.0, "r2SCAN": {"without_the_guest": {"neighbours_ang": "3 N at 1.946, 1 N at 1.953", "bader_charge_e": 1.67}, "neighbours_ang": "3 N at 2.052, 1 N at 2.066", "move_off_the_site_ang": 0.04, "bader_charge_e": 2.32, "gap_on_a_mesh_that_misses_the_band_edges_eV": 3.06}}], "clean_fault_r2SCAN": {"energy_mJ_per_m2": 1021, "expansion_along_the_normal_ang": 0.185, "volume_for_each_site_ang3": 11.47}, "perfect_crystal_r2SCAN": {"space_group": "P6_3mc (186)", "unstrained_cell_to_which_the_indices_refer": {"a_ang": 3.184, "b_ang": 3.184, "c_ang": 5.184, "alpha": 90.0, "beta": 90.0, "gamma": 120.0}, "bulk_modulus_at_fixed_shape_and_sites_GPa": 197, "unstrained_gap_eV": 2.37}, "structures_r2SCAN": {"about": "The atoms are those nearest the guest, in Å from it, with z along the fault's normal.", "cell_ang": [[10.369, 0.0, 0.0], [0.0, 11.029, 0.0], [-2.592, 0.0, 24.063]], "at_a_height_of_0.92_ang": ["Zr 0.000 0.000 0.000", "N -2.045 -0.023 0.018", "N 0.658 0.894 1.732", "N 0.652 -0.056 -1.955", "N 0.603 -2.016 -0.002", "Ga -0.051 -1.988 -1.890", "N 3.142 -0.026 0.015", "Ga -0.044 2.705 1.637", "Ga 2.598 0.875 1.633", "Ga 2.600 -0.094 -1.892", "Ga 2.577 -1.964 0.011", "Ga -2.678 0.863 1.611", "Ga -0.050 -0.095 3.253", "Ga -2.676 -0.092 -1.876", "Ga -0.057 -2.886 1.592", "Ga -2.671 -1.973 0.011", "N -1.991 -1.982 -1.830", "N 0.606 3.476 0.013", "Ga -0.046 0.848 -3.475"], "at_the_reference": ["Zr 0.000 0.000 0.000", "N 0.625 0.974 1.694", "N 0.624 0.974 -1.694", "N 0.624 -1.955 0.000", "N -2.066 0.001 0.000", "N 3.129 0.001 0.000", "Ga 2.593 -1.885 0.000", "Ga 2.594 0.942 1.637", "Ga 2.594 0.942 -1.637", "Ga -0.053 -2.811 -1.631", "Ga -0.053 2.812 -1.630", "Ga -0.053 -2.811 1.631", "Ga -0.053 2.812 1.630", "Ga -0.052 -0.002 -3.258", "Ga -0.052 -0.002 3.258", "Ga -2.678 -1.873 0.000", "Ga -2.678 0.936 1.626", "Ga -2.678 0.936 -1.626"]}, "run_times": ["r²SCAN relaxation of the perfect crystal, in the DFT code (4 atoms): 12 s on 8 vCPUs (AMD EPYC).", "a search of a boundary's structures on the learned potential PET-MAD (60 atoms): 46 s on 16 vCPUs (AMD EPYC).", "r²SCAN relaxation of a fault, with single points of it and of the perfect crystal, in the DFT code (60 atoms): 368 s on 16 vCPUs (AMD EPYC).", "a search of a guest's sites and forms on the learned potential PET-MAD (240 atoms): 178 s on 16 vCPUs (AMD EPYC).", "r²SCAN runs of the wide cell without a guest, in the DFT code, 2 runs (240 atoms): 52 to 142 s each on 16 vCPUs (AMD EPYC, Intel Xeon).", "r²SCAN relaxation and single point of a guest at one site, in the DFT code, 6 runs (240 atoms): 512 to 915 s each on 16 vCPUs (AMD EPYC, Intel Xeon).", "HSE06 single points on r²SCAN's structures, in the DFT code (240 atoms): 3,263 s on 32 vCPUs (Intel Xeon).", "PBEsol search for the perfect crystal's volume, in the DFT code (4 atoms): 4 s on 8 vCPUs (AMD EPYC).", "PBEsol single points on r²SCAN's structures, in the DFT code, 3 runs (240 atoms): 188 to 586 s each on 16 vCPUs (AMD EPYC, Intel Xeon)."]}